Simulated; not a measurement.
{"title": "Ni dissolved in ordered TiTaN₂", "series": ["Guests in ordered TiTaN₂, between the sites", "Guests in ordered TiTaN₂, on the N site", "Guests in ordered TiTaN₂, on the Ta site", "Guests in ordered TiTaN₂, on the Ti site", "Ni in conducting nitrides, between the sites", "Ni in conducting nitrides, on a metal's site", "Ni in conducting nitrides, on a non-metal's site"], "method": "Plane-wave PAW DFT in our DFT code, in a neutral periodic cell of the ideal crystal, of fixed size, at 0 K, with no zero-point energy or spin–orbit coupling. The learned potential PET-OMat-S 1.0 proposed starting structures, and gives none of the values. r²SCAN relaxed them with quicker settings: a 2×2×2 k-mesh, a smearing of 0.2 eV, coarser grids, larger cores for a host's late metals, and plane waves that fade out around 390 eV. r²SCAN's energies are single points at those structures, on a 6×6×6 mesh (interpolated from a coarser one) with that cutoff at 510 eV and a search for lower electronic and magnetic states, and are extrapolated from a smearing of 0.1 eV to none. PBEsol, RPBE and optB86b-vdW gave single points on the coarse mesh, with spin only where r²SCAN has moments and with those structures stretched to each one's own lattice, and take r²SCAN's correction for the mesh. Tantalum has 13 valence electrons.", "definitions": "A solution energy is that of putting one guest atom in the crystal, and is positive where that costs energy. The guest comes from face-centred cubic Ni, whose atoms' moments, in μB, are 0.7 in r²SCAN, 0.6 in PBEsol, 0.7 in RPBE and 0.6 in optB86b-vdW. A removed host atom joins its own pure element (hexagonal close-packed Ti; body-centred cubic Ta; N₂ gas), so energies for different sites aren't for one equilibrium. A relaxation volume is by how much the defect would swell the crystal at a fixed shape (which the bulk modulus also assumes), from the cell's pressure. The strain energy is roughly what that swelling would take off the solution energy, and hasn't been taken off.", "known_errors": "These solution energies haven't been checked against measurements. In tests, a final mesh 1.6 times as dense moved 9 solution energies by 0.03 eV on average (0.9% of their size, and 0.06 eV at most). Cells of twice the size moved 15 solution energies by 0.05 eV on average (1.4% of their size, and 0.19 eV at most). VASP in our DFT code's place moved 9 solution energies by 0.01 eV on average (0.3% of their size, and 0.03 eV at most).", "host": {"name": "ordered TiTaN₂", "structure": "rock salt with its two metals in the γ-LiFeO₂ order, as a model of the random alloy", "space_group": "I4_1/amd (141)", "r²SCAN lattice constants, Å": [4.319, 4.319, 8.647], "r²SCAN bulk modulus, GPa": 322, "supercell": "128 sites, at least 12.22 Å from their images", "formation energy, eV per atom": {"r²SCAN": -1.5, "PBEsol": -1.53, "RPBE": -1.12, "optB86b-vdW": -1.53}, "r²SCAN mean Bader charges, e": {"Ti": 1.74, "Ta": 2.06, "N": -1.9}}, "sites": {"on the Ti site": {"solution energy, eV": {"against pure Ti": {"r²SCAN": 3.31, "PBEsol": 3.9, "RPBE": 3.26, "optB86b-vdW": 3.71}}, "agreement": "r²SCAN, PBEsol, RPBE and optB86b-vdW put it from 3.26 to 3.90 eV, a spread of 19% of r²SCAN's value.", "in r²SCAN": {"guest's nearest atoms' distances, Å": {"N": [1.92, 1.99, 1.99]}, "guest's Bader charge, e": 0.46, "guest's Bader volume, Å³": 9.7, "guest's moment, μB": 0.0, "relaxation volume, Å³": 2.4, "those distances in the perfect crystal, Å": {"N": [2.14, 2.14, 2.16, 2.16, 2.16, 2.16]}, "guest's distance from the site, Å": 0.69, "largest move of a host atom, Å": 0.16, "strain energy of the fixed cell, eV": 0.0, "atoms around the guest (x y z from it, Å)": "N 0.38 -1.85 -0.35; N 0.39 0.51 1.88; N -1.89 0.53 -0.37; Ti 0.41 -1.70 1.83; Ta -1.83 -1.71 -0.39; Ta -1.79 0.45 1.80; N 0.39 0.50 -2.51; N 2.58 0.50 -0.38; N 0.39 2.66 -0.34; Ta 0.37 -1.58 -2.50; Ta 2.52 -1.58 -0.32; Ti -1.73 0.41 -2.44; N -1.79 -1.67 1.83; Ta 2.53 0.45 1.78; Ti 0.34 2.65 1.76; Ta -1.73 2.70 -0.30"}}, "on the Ta site": {"solution energy, eV": {"against pure Ta": {"r²SCAN": 1.56, "PBEsol": 2.48, "RPBE": 1.76, "optB86b-vdW": 2.21}}, "agreement": "r²SCAN, PBEsol, RPBE and optB86b-vdW put it from 1.56 to 2.48 eV, a spread of 59% of r²SCAN's value.", "in r²SCAN": {"guest's nearest atoms' distances, Å": {"N": [1.92, 1.95, 2.0], "Ti": [2.49]}, "guest's Bader charge, e": 0.48, "guest's Bader volume, Å³": 9.7, "guest's moment, μB": 0.0, "relaxation volume, Å³": 1.0, "those distances in the perfect crystal, Å": {"N": [2.16, 2.16, 2.16, 2.16, 2.19, 2.19]}, "guest's distance from the site, Å": 0.65, "largest move of a host atom, Å": 0.14, "strain energy of the fixed cell, eV": 0.0, "atoms around the guest (x y z from it, Å)": "N 0.39 -1.86 0.32; N -1.87 0.43 0.37; N 0.39 0.43 -1.91; Ti -1.77 -1.72 0.36; Ti 0.41 -1.72 -1.79; Ta -1.74 0.39 -1.80; N 2.57 0.42 0.36; N 0.41 0.42 2.56; N 0.40 2.61 0.35; Ta 0.39 -1.64 2.43; Ti -1.69 0.43 2.42; Ti 2.48 -1.65 0.35; Ti -1.68 2.50 0.33; Ta 2.49 0.40 -1.74; Ti 0.39 2.53 -1.70; N -1.79 -1.79 -1.84; Ti 2.50 0.42 2.40"}}, "on the N site": {"solution energy, eV": {"against pure N": {"r²SCAN": 4.48, "PBEsol": 4.59, "RPBE": 3.79, "optB86b-vdW": 4.5}}, "agreement": "r²SCAN, PBEsol, RPBE and optB86b-vdW put it from 3.79 to 4.59 eV, a spread of 18% of r²SCAN's value.", "in r²SCAN": {"guest's nearest atoms' distances, Å": {"Ti": [2.21, 2.26, 2.27], "Ta": [2.29, 2.3, 2.36]}, "guest's Bader charge, e": -1.52, "guest's Bader volume, Å³": 14.4, "guest's moment, μB": 0.0, "relaxation volume, Å³": 9.1, "those distances in the perfect crystal, Å": {"Ti": [2.14, 2.16, 2.16], "Ta": [2.16, 2.16, 2.19]}, "guest's distance from the site, Å": 0.06, "largest move of a host atom, Å": 0.14, "strain energy of the fixed cell, eV": 0.06, "atoms around the guest (x y z from it, Å)": "Ti -0.02 -0.01 2.21; Ti -0.03 2.26 -0.12; Ti -0.02 -2.27 -0.12; Ta 2.29 0.00 -0.13; Ta -2.30 -0.02 -0.11; Ta -0.03 -0.01 -2.36; N 0.01 2.18 2.08; N 0.00 -2.19 2.08; N 2.17 -0.01 2.10; N -2.19 0.01 2.12; N 2.17 2.18 -0.09; N 2.18 -2.19 -0.10; N -2.19 2.19 -0.11; N -2.18 -2.21 -0.10; N 0.01 2.19 -2.24; N 0.00 -2.20 -2.24; N 2.16 0.00 -2.29; N -2.18 0.00 -2.30"}}, "added, as an interstitial": {"solution energy, eV": {"r²SCAN": 5.54, "PBEsol": 5.93, "RPBE": 5.62, "optB86b-vdW": 5.79}, "agreement": "r²SCAN, PBEsol, RPBE and optB86b-vdW put it from 5.54 to 5.93 eV, a spread of 7% of r²SCAN's value.", "in r²SCAN": {"form": "The guest lies off the sites, 1.71 Å from the nearest.", "guest's nearest atoms' distances, Å": {"N": [1.88, 1.88, 2.04, 2.04], "Ti": [2.16, 2.16], "Ta": [2.35, 2.35]}, "guest's Bader charge, e": 0.27, "guest's Bader volume, Å³": 8.2, "guest's moment, μB": 0.0, "relaxation volume, Å³": 16.5, "atoms around the guest (x y z from it, Å)": "N -1.21 -0.82 1.19; N 1.21 -0.82 -1.19; N 1.07 1.35 1.09; N -1.07 1.35 -1.09; Ti 1.35 -1.00 1.35; Ti -1.35 -1.00 -1.35; Ta -1.24 1.55 1.25; Ta 1.24 1.55 -1.26; N 1.06 -2.98 1.07; N -1.06 -2.98 -1.07; Ta -1.12 -3.01 1.16; Ta 1.12 -3.01 -1.16", "strain energy of the fixed cell, eV": 0.21}}}, "run_times": ["r²SCAN relaxation of the perfect supercell, in our DFT code (128 atoms): 82 s on 16 vCPUs (AMD EPYC).", "r²SCAN single points at the full cutoff, on the fine mesh with a search for lower electronic states, and on the coarse mesh, in our DFT code, 7 runs (128 to 129 atoms): 535 to 1,222 s each on 32 vCPUs (AMD EPYC).", "single points in PBEsol, RPBE, optB86b-vdW, in our DFT code, 5 runs (128 to 129 atoms): 118 to 673 s each on 8 vCPUs (AMD EPYC).", "relaxations of a reference crystal or molecule in each functional, in our DFT code, 10 runs (1 to 8 atoms): 5 to 110 s each on 8 vCPUs (AMD EPYC).", "a search for single sites' forms with the learned potential PET-OMat-S 1.0, which only proposes structures, 3 runs (128 atoms): 123 to 153 s each on 4 vCPUs (AMD EPYC).", "r²SCAN relaxations of one site, in our DFT code, 3 runs (128 atoms): 266 to 1,380 s each on 8 vCPUs (AMD EPYC).", "a search for forms and paths with the learned potential PET-OMat-S 1.0, which only proposes structures (129 atoms): 576 s on 8 vCPUs (AMD EPYC).", "a stretch of the search for the lowest path, which is many r²SCAN relaxations and elastic bands, in our DFT code, 3 runs (129 atoms): 1,180 to 3,050 s each on 16 vCPUs (AMD EPYC).", "single points in HSE06, in our DFT code (129 atoms): 51 s on one H200."]}